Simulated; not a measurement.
{"material": "F-43m VFeSb(110) on I-42d SiO₂(100)", "family": "junctions of semiconductors and insulators", "design": {"substrate": "SiO2 I-42d", "film": "VFeSb", "fit": 1}, "method": "One abrupt interface between two stoichiometric slabs in vacuum, at 0 K, with the film strained to the substrate. Indices are on the axes of each space group's standard setting. Each crystal was relaxed beforehand in r²SCAN+rVV10 in VASP. The learned potential PET-MAD ranked its faces and endings, and with D3 chose the arrangement, and but for magnetic metals and some other magnets set the film's thinning and inner displacements and each slab's far face, which DFT holds as they are. r²SCAN+rVV10 in our DFT code (PAW, 480 eV, dipole correction) relaxed up to 6 Å on each side of the interface, and the same atoms of each slab alone, for up to three pairs of endings. The values are those of the pair with the highest work of separation less the cost of its two cuts, which is the potential's less what the bare slabs gain in DFT. Band edges are those of the unstrained bulk crystals in HSE06, plus any spin–orbit shift from r²SCAN in VASP, lined up by the atoms' potentials in each slab's middle, and followed to the interface along any field there.", "check_against_measurements": {"summary": "The valence offsets were compared with published measurements on 103 pairs, whatever face was measured, and the conduction offsets on 40, many of them derived from measured gaps. They were 0.91 and 0.93 eV off (root mean square). Half of the valence offsets were within 0.38 eV, but 19 missed by over 1 eV, and the worst by 3.9 eV. Sorted afterwards, those with a face that is said to be made neutral by a partly filled plane, or with a warning of a field, did no better than predicting no change, and those with a gap of over 6 eV were about 1.2 eV off. The work and the dipole are unchecked. About a fifth of the library was added after this comparison: most of its magnets, ordered alloys and semimetals, every crystal of over 24 atoms, and those with Pr, Nd or a noble gas.", "properties": {"valence offset": {"bar": "missed, with a mean error in a change of 0.92 eV, against a bar of 0.35 and 1.76 for predicting no change", "least_change_taken_as_resolved": "0.95 eV"}, "conduction offset": {"bar": "missed, with a mean error in a change of 0.70 eV, against a bar of 0.35 and 1.42 for predicting no change", "least_change_taken_as_resolved": "0.95 eV"}}}, "known_limit": "Our DFT code often warns that a k-mesh, which is shifted off Γ, lacks the crystal's symmetry. For 107 bulk crystals with that warning, the HSE06 gaps were within 0.1 eV of VASP's. Its effect on the slabs is untested.", "warnings": ["Nothing tests how far the two crystals would react in time, or whether this interface could be grown. Other faces, endings or oxygen contents can give very different values."], "caution": "Some of these results are doubtful; see the notes after them.", "substrate": {"formula": "SiO2", "space_group": "I-42d", "lattice_lengths_A": [4.886, 4.886, 7.298], "face": "(100)", "cells_in_the_ending": 1, "outer_planes_before_relaxing": "O, O at 0.7 Å, Si₂ at 1.2 Å, O at 1.7 Å (the cut goes through a plane of O₂, and leaves it partly filled, with O)", "on_the_relaxed_bare_face": "each element's outermost atom lies at a depth of 0.0 Å for O and 1.0 Å for Si", "hse06_gap_eV": 7.83, "r2scan_rvv10_gap_without_spin_orbit_coupling_eV": 6.53, "spin_orbit_coupling_included": false, "bare_ionisation_energy_eV": 9.79, "bare_electron_affinity_eV": 1.96}, "film": {"formula": "VFeSb", "space_group": "F-43m", "lattice_lengths_A": [5.738, 5.738, 5.738], "face": "(110)", "cells_in_the_ending": 1, "outer_planes_before_relaxing": "VFeSb, VFeSb at 2.0 Å", "on_the_relaxed_bare_face": "each element's outermost atom lies at a depth of 0.0 Å for Sb, 0.4 Å for Fe and 0.4 Å for V", "note": "The lattice lengths are the unstrained crystal's, and the bare levels the strained film's.", "hse06_gap_eV": 1.44, "r2scan_rvv10_gap_without_spin_orbit_coupling_eV": 0.6, "spin_orbit_coupling_included": true, "bare_ionisation_energy_eV": 4.93, "bare_electron_affinity_eV": 3.48}, "fit": "3 cells of VFeSb(110) on 2 of SiO₂(100), with [1-1-2] along [001], in 71.3 Å² and 195 atoms; the film is strained by +3.8% and −1.7% in the plane and −0.7% along its normal", "values": {"valence_offset_eV": 4.09, "conduction_offset_eV": -2.29, "work_of_separation_J_per_m2": 1.2, "shortest_distance_across_A": 1.79, "interface_dipole_eV": -0.77, "alignment": "straddling (type I), with the lower conduction edge in VFeSb and the higher valence edge in VFeSb"}, "standard_errors": {}, "definitions": {"valence_offset_eV": "The film's valence edge less the substrate's.", "conduction_offset_eV": "The film's conduction edge less the substrate's.", "work_of_separation_J_per_m2": "The energy to part the interface into two relaxed slabs, with the film still strained.", "shortest_distance_across_A": "The shortest distance between an atom of the substrate and one of the film.", "interface_dipole_eV": "How far joining raises the film's levels against the substrate's, from where a common vacuum level puts them."}, "search": ["the learned potential PET-MAD, with D3's dispersion, relaxed 32 placings, and has a work of separation of 1.69 J/m² for this one", "SiO₂ ends, before relaxing and in one cell of its face, in O, O at 0.7 Å, Si₂ at 1.2 Å, O at 1.7 Å (the cut goes through a plane of O₂, and leaves it partly filled, with O)", "VFeSb ends, before relaxing and in one cell of its face, in VFeSb, VFeSb at 2.0 Å"], "other_endings": [], "bonding": "shortest distance across 1.79 Å (V–O, the film's atom first); contacts within 1.17 times their covalent radii and 0.7 Å of both atoms' shortest: V–O 2.8 per nm² at 1.79–1.81 Å, Fe–O 1.4 per nm² at 2.19 Å, Sb–Si 1.4 per nm² at 2.58 Å, V–Si 1.4 per nm² at 2.64 Å", "structure": {"cell_A": [[0.0, 7.298, 0.0], [-9.771, 0.0, 0.0], [0.0, 0.0, 56.0]], "symbols": "O O Si Si O O O O Si Si O O O O Si Si O O O O Si Si O O O O Si Si O O O O Si Si O O O O Si Si O O O O Si Si O O O O Si Si O O O O Si Si O O O O Si Si O O O O Si Si O O O O Si Si O O O O Si Si O O O O Si Si O O O O Si Si O O V Fe Sb V Fe Sb V Fe Sb V Fe Sb V Fe Sb V Fe Sb V Fe Sb V Fe Sb V Fe Sb V Fe Sb V Fe Sb V Fe Sb V Fe Sb V Fe Sb V Fe Sb V Fe Sb V Fe Sb V Fe Sb V Fe Sb V Fe Sb V Fe Sb V Fe Sb V Fe Sb V Fe Sb V Fe Sb V Fe Sb V Fe Sb V Fe Sb V Fe Sb V Fe Sb V Fe Sb V Fe Sb V Fe Sb", "substrate_atoms": 96, "positions_from_the_learned_potential_A": [[-0.8, 0.76, 7.39], [-3.82, 2.74, 8.07], [-5.05, 1.63, 8.45], [-2.72, 3.28, 9.03], [-1.26, 2.75, 9.18], [-3.02, 4.59, 9.85], [-4.34, 1.02, 9.83], [-1.14, 6.36, 10.51], [-2.4, 5.53, 11.06], [-9.73, 0.05, 11.01], [-3.59, 6.47, 11.55], [-0.53, 0.91, 12.26], [-1.92, 4.55, 12.25], [-3.66, 2.74, 12.95], [-0.0, 1.82, 13.48], [-2.44, 3.65, 13.48], [-1.22, 2.74, 14.01], [-2.97, 4.56, 14.7], [-4.36, 0.91, 14.7], [-1.22, 6.39, 15.4], [-2.44, 5.47, 15.92], [-4.89, 0.0, 15.92], [-3.66, 6.39, 16.45], [-0.53, 0.91, 17.15], [-1.92, 4.56, 17.15], [-3.66, 2.74, 17.84], [-0.0, 1.82, 18.37], [-2.44, 3.65, 18.37], [-1.22, 2.74, 18.89], [-2.97, 4.56, 19.59], [-4.36, 0.91, 19.59], [-1.22, 6.39, 20.28], [-2.44, 5.47, 20.81], [-4.89, 0.0, 20.81], [-3.66, 6.39, 21.34], [-0.52, 0.87, 22.07], [-1.99, 4.53, 22.04], [-3.61, 2.62, 23.02], [-9.71, 1.86, 23.2], [-2.4, 3.64, 23.31], [-1.09, 2.82, 23.75], [-2.81, 4.6, 24.56], [-4.62, 0.7, 24.58], [-1.5, 6.91, 25.03], [-2.38, 5.69, 25.64], [-5.12, 7.29, 25.97], [-3.76, 6.28, 26.33], [-1.45, 5.13, 26.87], [-5.68, 0.76, 7.39], [-8.7, 2.74, 8.07], [-0.17, 1.63, 8.45], [-7.6, 3.28, 9.03], [-6.15, 2.75, 9.18], [-7.91, 4.59, 9.85], [-9.23, 1.02, 9.83], [-6.03, 6.36, 10.51], [-7.28, 5.53, 11.06], [-4.84, 0.05, 11.01], [-8.48, 6.47, 11.55], [-5.41, 0.91, 12.26], [-6.8, 4.55, 12.25], [-8.55, 2.74, 12.95], [-4.89, 1.82, 13.48], [-7.33, 3.65, 13.48], [-6.11, 2.74, 14.01], [-7.86, 4.56, 14.7], [-9.24, 0.91, 14.7], [-6.11, 6.39, 15.4], [-7.33, 5.47, 15.92], [0.0, 0.0, 15.92], [-8.55, 6.39, 16.45], [-5.41, 0.91, 17.15], [-6.8, 4.56, 17.15], [-8.55, 2.74, 17.84], [-4.89, 1.82, 18.37], [-7.33, 3.65, 18.37], [-6.11, 2.74, 18.89], [-7.86, 4.56, 19.59], [-9.24, 0.91, 19.59], [-6.11, 6.39, 20.28], [-7.33, 5.47, 20.81], [0.0, 0.0, 20.81], [-8.55, 6.37, 21.35], [-5.37, 0.92, 22.05], [-6.73, 4.54, 21.99], [-8.46, 2.65, 22.55], [-4.91, 1.73, 23.37], [-7.29, 3.59, 23.15], [-6.11, 2.72, 23.8], [-7.96, 4.5, 24.29], [-9.17, 1.09, 24.53], [-6.23, 6.12, 25.5], [-7.61, 5.29, 25.64], [-0.09, 0.16, 25.64], [-8.84, 6.27, 25.96], [-7.64, 4.19, 26.86], [-8.41, 3.51, 48.2], [-7.52, 1.09, 48.19], [-6.8, 5.92, 48.61], [-8.31, 7.26, 46.5], [-7.52, 4.74, 46.43], [-0.2, 4.84, 46.3], [-8.34, 3.6, 44.33], [-7.47, 1.12, 44.31], [-6.71, 6.03, 44.42], [-8.31, 7.28, 42.37], [-7.46, 4.8, 42.36], [-0.18, 4.85, 42.36], [-8.31, 3.63, 40.35], [-7.46, 1.15, 40.35], [-6.69, 6.06, 40.35], [-8.31, 7.28, 38.34], [-7.46, 4.8, 38.34], [-0.18, 4.85, 38.34], [-8.31, 3.63, 36.32], [-7.46, 1.15, 36.32], [-6.69, 6.06, 36.32], [-8.31, 7.28, 34.31], [-7.46, 4.8, 34.31], [-0.18, 4.85, 34.31], [-8.33, 3.61, 32.33], [-7.51, 1.12, 32.36], [-6.7, 6.05, 32.27], [-8.4, 0.02, 30.27], [-7.49, 4.73, 30.31], [-0.16, 4.82, 30.32], [-8.34, 3.44, 28.33], [-7.5, 1.18, 28.46], [-6.63, 6.15, 28.56], [-1.89, 5.95, 48.2], [-1.01, 3.52, 48.19], [-0.29, 1.06, 48.61], [-1.8, 2.39, 46.5], [-1.01, 7.18, 46.43], [-3.46, 7.27, 46.3], [-1.83, 6.03, 44.33], [-0.96, 3.56, 44.31], [-0.2, 1.16, 44.42], [-1.8, 2.41, 42.37], [-0.95, 7.24, 42.36], [-3.44, 7.28, 42.36], [-1.8, 6.06, 40.35], [-0.95, 3.59, 40.35], [-0.18, 1.2, 40.35], [-1.8, 2.41, 38.34], [-0.95, 7.24, 38.34], [-3.44, 7.28, 38.34], [-1.8, 6.06, 36.32], [-0.95, 3.59, 36.32], [-0.18, 1.2, 36.32], [-1.8, 2.41, 34.31], [-0.95, 7.24, 34.31], [-3.44, 7.28, 34.31], [-1.81, 6.05, 32.28], [-0.93, 3.59, 32.34], [-0.23, 1.19, 32.25], [-1.83, 2.42, 30.15], [-0.98, 7.22, 30.19], [-3.49, 0.01, 30.31], [-2.02, 5.71, 28.55], [-1.11, 3.58, 28.38], [-0.26, 1.17, 28.01], [-5.15, 1.08, 48.2], [-4.27, 5.95, 48.19], [-3.55, 3.49, 48.61], [-5.06, 4.82, 46.5], [-4.26, 2.31, 46.43], [-6.72, 2.4, 46.3], [-5.08, 1.17, 44.33], [-4.22, 5.99, 44.31], [-3.45, 3.59, 44.42], [-5.06, 4.85, 42.37], [-4.2, 2.37, 42.36], [-6.69, 2.42, 42.36], [-5.06, 1.2, 40.35], [-4.2, 6.02, 40.35], [-3.44, 3.63, 40.35], [-5.06, 4.85, 38.34], [-4.2, 2.37, 38.34], [-6.69, 2.42, 38.34], [-5.06, 1.2, 36.32], [-4.2, 6.02, 36.32], [-3.44, 3.63, 36.32], [-5.06, 4.85, 34.31], [-4.2, 2.37, 34.31], [-6.69, 2.42, 34.31], [-5.06, 1.19, 32.34], [-4.19, 6.0, 32.32], [-3.41, 3.61, 32.31], [-4.98, 4.75, 30.29], [-4.23, 2.37, 30.35], [-6.68, 2.41, 30.39], [-5.21, 1.08, 28.31], [-4.15, 5.92, 28.34], [-3.7, 3.35, 28.09]], "relaxed_positions_A": [[-0.8, 0.76, 7.39], [-3.82, 2.74, 8.07], [-5.05, 1.63, 8.45], [-2.72, 3.28, 9.03], [-1.26, 2.75, 9.18], [-3.02, 4.59, 9.85], [-4.34, 1.02, 9.83], [-1.14, 6.36, 10.51], [-2.4, 5.53, 11.06], [-9.73, 0.05, 11.01], [-3.59, 6.47, 11.55], [-0.53, 0.91, 12.26], [-1.92, 4.55, 12.25], [-3.66, 2.74, 12.95], [0.0, 1.82, 13.48], [-2.44, 3.65, 13.48], [-1.22, 2.74, 14.01], [-2.97, 4.56, 14.7], [-4.36, 0.91, 14.7], [-1.22, 6.39, 15.4], [-2.44, 5.47, 15.92], [-4.89, 0.0, 15.92], [-3.66, 6.39, 16.45], [-0.53, 0.91, 17.15], [-1.92, 4.56, 17.15], [-3.66, 2.74, 17.84], [0.0, 1.82, 18.37], [-2.44, 3.65, 18.37], [-1.22, 2.74, 18.89], [-2.97, 4.56, 19.59], [-4.36, 0.91, 19.59], [-1.22, 6.39, 20.28], [-2.44, 5.47, 20.81], [-4.89, 0.0, 20.81], [-3.66, 6.39, 21.33], [-0.53, 0.87, 22.07], [-2.0, 4.5, 22.01], [-3.6, 2.61, 23.08], [-9.71, 1.86, 23.2], [-2.4, 3.66, 23.33], [-1.08, 2.85, 23.75], [-2.8, 4.69, 24.51], [-4.7, 0.66, 24.58], [-1.56, 7.04, 25.0], [-2.43, 5.8, 25.61], [-5.19, 7.24, 25.98], [-3.81, 6.3, 26.33], [-1.46, 5.26, 26.8], [-5.68, 0.76, 7.39], [-8.7, 2.74, 8.07], [-0.17, 1.63, 8.45], [-7.6, 3.28, 9.03], [-6.15, 2.75, 9.18], [-7.91, 4.59, 9.85], [-9.23, 1.02, 9.83], [-6.03, 6.36, 10.51], [-7.28, 5.53, 11.06], [-4.84, 0.05, 11.01], [-8.48, 6.47, 11.55], [-5.41, 0.91, 12.26], [-6.8, 4.55, 12.25], [-8.55, 2.74, 12.95], [-4.89, 1.82, 13.48], [-7.33, 3.65, 13.48], [-6.11, 2.74, 14.01], [-7.86, 4.56, 14.7], [-9.24, 0.91, 14.7], [-6.11, 6.39, 15.4], [-7.33, 5.47, 15.92], [0.0, 0.0, 15.92], [-8.55, 6.39, 16.45], [-5.41, 0.91, 17.15], [-6.8, 4.56, 17.15], [-8.55, 2.74, 17.84], [-4.89, 1.82, 18.37], [-7.33, 3.65, 18.37], [-6.11, 2.74, 18.89], [-7.86, 4.56, 19.59], [-9.24, 0.91, 19.59], [-6.11, 6.39, 20.28], [-7.33, 5.47, 20.81], [0.0, 0.0, 20.81], [-8.55, 6.38, 21.34], [-5.36, 0.93, 22.04], [-6.74, 4.54, 21.98], [-8.47, 2.62, 22.5], [-4.91, 1.71, 23.38], [-7.31, 3.56, 23.13], [-6.11, 2.7, 23.78], [-7.98, 4.41, 24.3], [-9.16, 1.12, 24.53], [-6.29, 6.06, 25.5], [-7.67, 5.22, 25.64], [-0.1, 0.16, 25.64], [-8.9, 6.21, 25.83], [-7.72, 4.15, 26.9], [-8.3, 3.25, 48.27], [-7.42, 0.82, 48.25], [-6.7, 5.66, 48.67], [-8.21, 6.99, 46.57], [-7.42, 4.48, 46.49], [-0.1, 4.57, 46.36], [-8.24, 3.33, 44.39], [-7.37, 0.85, 44.38], [-6.61, 5.76, 44.49], [-8.21, 7.01, 42.43], [-7.36, 4.54, 42.43], [-0.07, 4.58, 42.43], [-8.21, 3.36, 40.42], [-7.36, 0.89, 40.41], [-6.59, 5.8, 40.42], [-8.21, 7.01, 38.4], [-7.36, 4.54, 38.4], [-0.07, 4.58, 38.4], [-8.21, 3.36, 36.39], [-7.36, 0.89, 36.39], [-6.59, 5.8, 36.39], [-8.21, 7.01, 34.37], [-7.36, 4.54, 34.37], [-0.07, 4.58, 34.37], [-8.23, 3.34, 32.4], [-7.4, 0.88, 32.39], [-6.59, 5.79, 32.33], [-8.25, -0.19, 30.3], [-7.37, 4.49, 30.32], [-0.03, 4.64, 30.41], [-8.21, 3.28, 28.41], [-7.32, 0.97, 28.46], [-6.52, 5.91, 28.58], [-1.79, 5.68, 48.27], [-0.91, 3.25, 48.25], [-0.19, 0.79, 48.67], [-1.69, 2.12, 46.57], [-0.9, 6.91, 46.49], [-3.35, 7.0, 46.36], [-1.72, 5.76, 44.39], [-0.85, 3.29, 44.38], [-0.09, 0.89, 44.49], [-1.69, 2.14, 42.43], [-0.84, 6.97, 42.43], [-3.33, 7.01, 42.43], [-1.69, 5.79, 40.42], [-0.84, 3.32, 40.41], [-0.07, 0.93, 40.42], [-1.69, 2.14, 38.4], [-0.84, 6.97, 38.4], [-3.33, 7.01, 38.4], [-1.69, 5.79, 36.39], [-0.84, 3.32, 36.39], [-0.07, 0.93, 36.39], [-1.69, 2.14, 34.37], [-0.84, 6.97, 34.37], [-3.33, 7.01, 34.37], [-1.7, 5.79, 32.36], [-0.83, 3.34, 32.39], [-0.12, 0.93, 32.33], [-1.68, 2.21, 30.25], [-0.81, 7.01, 30.22], [-3.31, -0.24, 30.35], [-1.9, 5.42, 28.52], [-1.02, 3.29, 28.59], [-0.11, 0.99, 28.09], [-5.04, 0.81, 48.27], [-4.16, 5.68, 48.25], [-3.44, 3.22, 48.67], [-4.95, 4.56, 46.57], [-4.16, 2.04, 46.49], [-6.61, 2.14, 46.36], [-4.98, 0.9, 44.39], [-4.11, 5.72, 44.38], [-3.35, 3.33, 44.49], [-4.95, 4.58, 42.43], [-4.1, 2.1, 42.43], [-6.59, 2.15, 42.43], [-4.95, 0.93, 40.42], [-4.1, 5.75, 40.41], [-3.33, 3.36, 40.42], [-4.95, 4.58, 38.4], [-4.1, 2.1, 38.4], [-6.59, 2.15, 38.4], [-4.95, 0.93, 36.39], [-4.1, 5.75, 36.39], [-3.33, 3.36, 36.39], [-4.95, 4.58, 34.37], [-4.1, 2.1, 34.37], [-6.59, 2.15, 34.37], [-4.94, 0.91, 32.38], [-4.08, 5.75, 32.36], [-3.31, 3.34, 32.36], [-4.84, 4.52, 30.33], [-4.14, 2.12, 30.35], [-6.58, 2.17, 30.46], [-5.06, 0.92, 28.43], [-4.09, 5.68, 28.42], [-3.55, 3.14, 28.1]], "largest_force_eV_per_A": 0.073}, "notes_on_the_results": {"warnings": ["Alone, the slab of SiO₂ has states deep in its gap, as a face that isn't fully reconstructed does. Its bare levels, the dipole and the work may therefore be far from a real surface's, and so may the line-up where the crystals hardly bond.", "Alone, the slab of VFeSb has states deep in its gap, as a face that isn't fully reconstructed does. Its bare levels, the dipole and the work may therefore be far from a real surface's, and so may the line-up where the crystals hardly bond.", "The joined cell has next to no gap in r²SCAN, so the offsets depend on how the states there are filled.", "Alone, the slab of SiO₂ has rearranged, moving an atom of O by 2.1 Å. Its bare levels are that slab's, and the work is measured against it."]}, "run_times": ["structure search with the learned potential PET-MAD and D3 (195 atoms): 531 s on 16 vCPUs (AMD EPYC).", "r²SCAN+rVV10 potentials and edges of a bulk crystal in our DFT code, 2 runs (3 to 6 atoms): 6 to 7 s each on 16 vCPUs (AMD EPYC, Intel Xeon).", "HSE06 band edges of a bulk crystal in our DFT code, 2 runs (3 to 6 atoms): 8 to 13 s each on 16 vCPUs (AMD EPYC).", "r²SCAN+rVV10 relaxation of a slab in our DFT code, 3 runs (96 to 195 atoms): 113 to 3,193 s each on 16 vCPUs (Intel Xeon).", "r²SCAN+rVV10 single point of a slab in our DFT code, 3 runs (96 to 195 atoms): 43 to 680 s each on 16 vCPUs (Intel Xeon)."]}